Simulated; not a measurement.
{"formula": "BaSi2S5", "space_group": "Fd-3m", "property": "effective masses", "method": {"name": "r²SCAN+rVV10 without spin–orbit coupling or phonons, as the bare bands' conductivity masses, averaged over each edge's carriers at 300 K", "program": "The DFT code and BoltzTraP2 26.3.1", "known_error": "In our tests against HSE06 with spin–orbit coupling, r²SCAN's mean masses were 8% off for the electrons of 12 semiconductors and 13% off for the holes of nine, which were mostly too light."}, "notes": ["The distance to the next band is the least at one k-point, among the states within 0.1 eV of the edge.", "The remaining notes are on the crystal's structure and ground state.", "The gap in r²SCAN+rVV10 is typically 20 to 30% too narrow, by our tests."], "structure": {"origin_choice": 2, "cell": {"a": 14.706}, "sites": [["Ba", "16c", 0, 0, 0], ["Si", "32e", 0.2928, 0.2928, 0.2928], ["S", "32e", 0.2117, 0.2117, 0.2117], ["S", "48f", 0.4548, 0.125, 0.125]], "relaxed_in": "r²SCAN+rVV10", "starting_structure": "a guess, made by putting other elements into another crystal's structure, and relaxing or resizing it with learned potentials"}, "values": {"electron_mass_mₑ": 0.51, "electron_density_of_states_mass_mₑ": 0.48, "effective_density_of_conduction_states_at_300_K_per_cm3": 8.4e+18, "conduction_bottom_at": "Γ", "distance_to_the_next_conduction_band_eV": 0.37, "hole_mass_mₑ": 1.5, "hole_density_of_states_mass_mₑ": 4.3, "effective_density_of_valence_states_at_300_K_per_cm3": 2.3e+20, "valence_top_at": "L", "distance_to_the_next_valence_band_eV": 0.0}, "ground_state": {"method": "r²SCAN+rVV10", "program": "dft", "energy_above_hull_meV_per_atom": 0, "magnetic_order": "none"}, "run_times": {"this_property": ["r²SCAN+rVV10 single point with band energies, 6 runs (32 atoms, 16 k-points): from 8 s (bands at 8 k-points) to 2.0 min (bands at 320 k-points) on 16 vCPUs (AMD EPYC), summing to 4.4 min.", "BoltzTraP2, band interpolation and Boltzmann transport (32 atoms, 14 bands, 134 irreducible k-points): 4 s on 4 vCPUs (Intel Xeon).", "Together these used 70 vCPU-minutes."]}}